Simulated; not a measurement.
{"series": "Bi clusters on W(110), with half a layer of O in threefold hollows (2×1)", "what_changes": "the number of atoms", "about": "These values are gathered from the members' own records, and the series may have further members that aren't given here. A pair of members is compared in the methods that have both. The methods disagree on it if two put it in opposite orders, each by more than any stated margin, and it's otherwise too close to tell if one is within that margin. Signs are counted likewise. A percentage is null where the mean size is within the margin. Agreement between methods doesn't show that they're right.", "quantities": [{"quantity": "binding of the last atom, against a lone adatom, in eV", "methods_and_checks": ["Slab DFT in our DFT code, on the lowest flat and heaped clusters that a search with learned potentials and DFT found. Each semilocal method relaxed those, and any hybrid's or VASP's values are single points. A positive binding is a gain. One that breaks or much stretches a bond of the slab counts as reacted, and is used only where no other was found, or where most clusters react. A cluster is heaped if an atom sits on top of others, or stands over 1.2 Å above one and clearly further from the slab, so an upright one counts. Any other is called flat, and can be tilted, puckered or even three-dimensional. Either may be a saddle. This method missed our own marks against measurements. In r²SCAN+rVV10, dimers' binding on metals had a median error of 47% (0.09 eV; always guessing the measured median gives 34%), too strong in 6 of 14, with the right sign in 10 of 11 changes over 0.1 eV. Lone atoms' binding, nearly all on metals, had a median error of 26% (0.53 eV; always guessing the measured median gives 15%), too strong in 21 of 26, with the right sign in 48 of 62 changes over 0.1 eV. Whether the flat cluster of six is the lower gave the observed wetting in 50 of 59 pairs, and wrongly said 'wets' in 9 and 'does not wet' in 0, while guessing that metals alone are wetted gets 50. No nitride, silica or passivated face was among these. The search can miss a form's lowest cluster, and the slab, its mesh or a sheet's cell can be too small. A search of twice the effort from another seed, on 25 random pairs whose surface mostly stays intact, ended over 0.1 eV lower for 8 of 129 structures and as much higher for 1 (by at most 1.2 eV, or 11% of that one's binding against free atoms). It found 6 forms that the first hadn't, and missed 3. With a denser mesh (and a metal one layer thicker) or a wider sheet, the binding per atom of 12 clusters of four against free atoms moved by at most 0.09 eV (2%). Heaped less flat moved by at most 0.11 eV (10% of its mean size), but for one case whose new search missed the lowest heap, by 2.0 eV."], "members": [{"member": "2 atoms", "r²SCAN+rVV10": -0.07, "RPBE": -0.06, "PBEsol": -0.05}, {"member": "3 atoms", "r²SCAN+rVV10": -0.05, "RPBE": -0.09, "PBEsol": -0.02}, {"member": "4 atoms", "note": "Its flat form's atoms differ in height by 1.1 Å, so that form isn't a level layer. Its own record lists doubts.", "r²SCAN+rVV10": -0.81, "RPBE": -0.63, "PBEsol": -0.96}, {"member": "5 atoms", "note": "Its flat form's atoms differ in height by 1.2 Å, so that form isn't a level layer. Its own record lists doubts.", "r²SCAN+rVV10": -0.08, "RPBE": -0.09, "PBEsol": -0.09}, {"member": "6 atoms", "note": "Its flat form's atoms differ in height by 1.5 Å, so that form isn't a level layer. Its own record lists doubts.", "r²SCAN+rVV10": 0.04, "RPBE": -0.07, "PBEsol": 0.06}], "agreement": {"margin": 0.05, "all methods": {"on_each_member's_sign": {"agree": 2, "disagree": 1, "too_close_to_tell": 2}, "on_each_pair's_order": {"agree": 4, "disagree": 0, "too_close_to_tell": 6}}, "RPBE against r²SCAN+rVV10": {"on_each_member's_sign": {"agree": 3, "disagree": 0, "too_close_to_tell": 2}, "on_each_pair's_order": {"agree": 4, "disagree": 0, "too_close_to_tell": 6}, "mean_difference": 0.006, "mean_absolute_difference_as_percent_of_the_mean_size": 33.3, "mean_absolute_difference_in_changes_between_members_as_percent_of_their_mean_size": 36.4}, "PBEsol against r²SCAN+rVV10": {"on_each_member's_sign": {"agree": 2, "disagree": 0, "too_close_to_tell": 3}, "on_each_pair's_order": {"agree": 7, "disagree": 0, "too_close_to_tell": 3}, "mean_difference": -0.018, "mean_absolute_difference_as_percent_of_the_mean_size": 21.9, "mean_absolute_difference_in_changes_between_members_as_percent_of_their_mean_size": 22.5}}}, {"quantity": "heaped less flat, for the whole cluster (positive if flat is lower), in eV", "methods_and_checks": ["Slab DFT in our DFT code, on the lowest flat and heaped clusters that a search with learned potentials and DFT found. Each semilocal method relaxed those, and any hybrid's or VASP's values are single points. A positive binding is a gain. One that breaks or much stretches a bond of the slab counts as reacted, and is used only where no other was found, or where most clusters react. A cluster is heaped if an atom sits on top of others, or stands over 1.2 Å above one and clearly further from the slab, so an upright one counts. Any other is called flat, and can be tilted, puckered or even three-dimensional. Either may be a saddle. This method missed our own marks against measurements. In r²SCAN+rVV10, dimers' binding on metals had a median error of 47% (0.09 eV; always guessing the measured median gives 34%), too strong in 6 of 14, with the right sign in 10 of 11 changes over 0.1 eV. Lone atoms' binding, nearly all on metals, had a median error of 26% (0.53 eV; always guessing the measured median gives 15%), too strong in 21 of 26, with the right sign in 48 of 62 changes over 0.1 eV. Whether the flat cluster of six is the lower gave the observed wetting in 50 of 59 pairs, and wrongly said 'wets' in 9 and 'does not wet' in 0, while guessing that metals alone are wetted gets 50. No nitride, silica or passivated face was among these. The search can miss a form's lowest cluster, and the slab, its mesh or a sheet's cell can be too small. A search of twice the effort from another seed, on 25 random pairs whose surface mostly stays intact, ended over 0.1 eV lower for 8 of 129 structures and as much higher for 1 (by at most 1.2 eV, or 11% of that one's binding against free atoms). It found 6 forms that the first hadn't, and missed 3. With a denser mesh (and a metal one layer thicker) or a wider sheet, the binding per atom of 12 clusters of four against free atoms moved by at most 0.09 eV (2%). Heaped less flat moved by at most 0.11 eV (10% of its mean size), but for one case whose new search missed the lowest heap, by 2.0 eV."], "members": [{"member": "3 atoms", "r²SCAN+rVV10": 1.5, "RPBE": 1.19, "PBEsol": 1.68}, {"member": "4 atoms", "note": "Its flat form's atoms differ in height by 1.1 Å, so that form isn't a level layer. Its own record lists doubts.", "r²SCAN+rVV10": 0.88, "PBEsol": 0.86}, {"member": "5 atoms", "note": "Its flat form's atoms differ in height by 1.2 Å, so that form isn't a level layer. Its own record lists doubts.", "r²SCAN+rVV10": 0.08, "PBEsol": 0.1}, {"member": "6 atoms", "note": "Its flat form's atoms differ in height by 1.5 Å, so that form isn't a level layer. Its own record lists doubts.", "r²SCAN+rVV10": 0.14, "RPBE": 0.11, "PBEsol": 0.2}], "agreement": {"margin": 0.05, "all methods": {"on_each_member's_sign": {"agree": 4, "disagree": 0}, "on_each_pair's_order": {"agree": 6, "disagree": 0}}, "PBEsol against r²SCAN+rVV10": {"on_each_member's_sign": {"agree": 4, "disagree": 0}, "on_each_pair's_order": {"agree": 6, "disagree": 0}, "mean_difference": 0.06, "mean_absolute_difference_as_percent_of_the_mean_size": 10.8, "mean_absolute_difference_in_changes_between_members_as_percent_of_their_mean_size": 12.8}, "RPBE against r²SCAN+rVV10": {"on_each_member's_sign": {"agree": 2, "disagree": 0}, "on_each_pair's_order": {"agree": 1, "disagree": 0}, "mean_difference": -0.17, "mean_absolute_difference_as_percent_of_the_mean_size": 20.7, "mean_absolute_difference_in_changes_between_members_as_percent_of_their_mean_size": 20.6}}}]}